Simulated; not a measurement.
{"subject": "Segregation of W to the Σ7 (0001) twist boundary of Ru (hcp)", "series": ["Guests at the Σ7 (0001) twist boundary of Ru (hcp), in which the guest changes", "W at the grain boundaries of Ru (hcp), in which the boundary changes", "W at the Σ7 (0001) twist boundary of hcp metals, in which the host changes"], "method": "Plane-wave PAW r²SCAN, at a cutoff of 450 eV, with no spin–orbit coupling, zero-point energy or entropy. The periodic cell has 252 sites and one guest for every 1.33 nm² of the boundary, 12.4 Å from its images. Its size is fixed, and its second boundary, whose atoms are held, is 12.9 Å away. The learned potential PET-MAD proposed forms at the boundary from 21 starts. r²SCAN relaxed 6 of those forms, mostly the likeliest to be lowest. The perfect crystal, in a cell of 96 sites, was searched likewise. The starts had the guest both on sites and in holes, and an atom that it replaces goes to the perfect crystal. A guest beside a vacancy wasn't tried, and a large one may lie lower there. Relaxations ran to 0.015 eV/Å, looser than the program's default, on 4 k-points with a Gaussian smearing of 0.25 eV. Each energy is a single point on 20 k-points, at a smearing of 0.15 eV, with a search for lower electronic states, extrapolated to no smearing. In those the program solves a few k-points and interpolates to the rest, which isn't its default, and the search's trials take a coarser mesh. The other cells' meshes are about as dense. The other methods are such single points on r²SCAN's lowest structures, scaled to their own volume of Ru: PBEsol (360 eV, lengths × 0.9954) and RPBE (360 eV, lengths × 1.0116). Neighbours are an element's atoms up to 1.25 times as far as its nearest. A segregation energy is a form's energy less that of the guest's lowest form in the perfect crystal, so a negative one means that the boundary binds it. Whether the guest would dissolve or precipitate isn't tested.", "known_errors": "In our tests on 14 cases in metals, twice the area moved the lowest segregation energy by 0.04 eV on average (6% of the mean size, and at most 0.20 eV), and the change in the work of separation by 0.05 eV on average (5% of the mean size, and at most 0.39 eV). Harder searches on other potentials found a form over 0.05 eV lower, in the bulk or at the boundary, in none of 40 random cases, and on the faces in 1 of 40.", "lab_check": "This sort missed its lab check, of segregation energies in metals. Differences between guests' enthalpies in one metal were off by 0.43 eV, or 139% of their measured size. The median of three of our higher-energy boundaries stood for a polycrystal. Ours is the lowest site's energy at 0 K, while a measurement is made hot, and averages over many sites.", "clean_boundary": {"method": "r²SCAN", "crystal": "hcp", "sigma": 7, "disorientation_deg": 21.79, "energy_J_m2": 1.159, "excess_volume_A": 0.14, "work_of_separation_J_m2": 4.52, "roomiest_hole_radius_A": 1.98, "roomiest_hole_radius_in_the_bulk_A": 1.89, "repeat_in_coincidence_cells": 1, "found_by": "A search of 5,149 trials on interatomic potentials, ranked by the learned PET-MAD, varied the grains' slide, the boundary's number of atoms and its repeat, at the crystal's composition. r²SCAN relaxed the lowest candidates, and this is the lowest of those that ended soundly, or the simplest that ties with it. Another form lies within 3% of its energy."}, "in_the_perfect_crystal": [{"form": "in place of Ru", "r²SCAN": {"site_without_the_guest": {"neighbours": "12 Ru at a mean 2.67 Å", "Voronoi_volume_A3": 13.5}, "guest_to_neighbours_A": {"Ru": [2.65, 2.65, 2.65, 2.65, 2.65, 2.65, 2.72, 2.72, 2.72, 2.72, 2.72, 2.72]}, "guest_Voronoi_volume_A3": 13.7, "largest_move_of_the_host_A": 0.02, "guest_Bader_charge_e": 0.91}}], "at_the_boundary": [{"form": "in place of Ru, 1.1 Å from the plane", "such_places_per_nm2": 4.51, "r²SCAN": {"site_without_the_guest": {"neighbours": "12 Ru at a mean 2.69 Å", "Voronoi_volume_A3": 13.8}, "guest_to_neighbours_A": {"Ru": [2.66, 2.66, 2.66, 2.69, 2.69, 2.69, 2.73, 2.73, 2.73, 2.73, 2.73, 2.74]}, "guest_Voronoi_volume_A3": 13.9, "largest_move_of_the_host_A": 0.03, "guest_Bader_charge_e": 0.85, "segregation_energy_eV": -0.16}}, {"form": "in place of Ru, 1.2 Å from the plane", "such_places_per_nm2": 13.54, "r²SCAN": {"site_without_the_guest": {"neighbours": "12 Ru at a mean 2.71 Å", "Voronoi_volume_A3": 14.0}, "guest_to_neighbours_A": {"Ru": [2.59, 2.66, 2.66, 2.66, 2.66, 2.68, 2.7, 2.72, 2.74, 2.74, 2.78, 3.11]}, "guest_Voronoi_volume_A3": 14.1, "largest_move_of_the_host_A": 0.04, "guest_Bader_charge_e": 0.88, "segregation_energy_eV": -0.14}}, {"form": "in place of Ru, 3.3 Å from the plane", "such_places_per_nm2": 13.54, "r²SCAN": {"site_without_the_guest": {"neighbours": "12 Ru at a mean 2.66 Å", "Voronoi_volume_A3": 13.4}, "guest_to_neighbours_A": {"Ru": [2.59, 2.64, 2.65, 2.66, 2.67, 2.68, 2.7, 2.71, 2.71, 2.71, 2.71, 2.75]}, "guest_Voronoi_volume_A3": 13.6, "largest_move_of_the_host_A": 0.03, "guest_Bader_charge_e": 0.94, "segregation_energy_eV": -0.08}}, {"form": "in place of Ru, 1.2 Å from the plane (the roomiest site)", "such_places_per_nm2": 13.54, "r²SCAN": {"site_without_the_guest": {"neighbours": "10 Ru at a mean 2.65 Å", "Voronoi_volume_A3": 14.1}, "guest_to_neighbours_A": {"Ru": [2.48, 2.6, 2.61, 2.63, 2.63, 2.7, 2.76, 2.77, 2.79, 2.79, 3.02]}, "guest_Voronoi_volume_A3": 14.3, "largest_move_of_the_host_A": 0.07, "guest_Bader_charge_e": 0.87, "segregation_energy_eV": -0.08}}, {"form": "in place of Ru, 3.3 Å from the plane (the tightest site)", "such_places_per_nm2": 4.51, "r²SCAN": {"site_without_the_guest": {"neighbours": "12 Ru at a mean 2.66 Å", "Voronoi_volume_A3": 13.3}, "guest_to_neighbours_A": {"Ru": [2.63, 2.63, 2.63, 2.65, 2.65, 2.65, 2.7, 2.71, 2.71, 2.71, 2.71, 2.71]}, "guest_Voronoi_volume_A3": 13.5, "largest_move_of_the_host_A": 0.02, "guest_Bader_charge_e": 0.93, "segregation_energy_eV": -0.04}}, {"form": "in place of Ru, 3.2 Å from the plane", "such_places_per_nm2": 13.54, "r²SCAN": {"site_without_the_guest": {"neighbours": "12 Ru at a mean 2.67 Å", "Voronoi_volume_A3": 13.4}, "guest_to_neighbours_A": {"Ru": [2.58, 2.61, 2.64, 2.67, 2.67, 2.68, 2.7, 2.71, 2.71, 2.72, 2.72, 2.74]}, "guest_Voronoi_volume_A3": 13.6, "largest_move_of_the_host_A": 0.04, "guest_Bader_charge_e": 0.93, "segregation_energy_eV": -0.04}}], "lowest_form": {"segregation_energy_eV": {"r²SCAN": -0.16, "PBEsol": -0.17, "RPBE": -0.15}, "agreement": "The methods agree on the sign. In r²SCAN, PBEsol and RPBE the boundary binds the guest. They span 0.02 eV, or 12% of the largest."}, "cohesion": {"method": "The cell is parted at the weakest cut that was found for the clean boundary (others may be as weak) by 13 Å of vacuum, with a dipole correction, and relaxed. The change in the work of separation is the guest's energy on the faces less that in its lowest form at the boundary (Rice and Wang's measure), so a positive one strengthens it and a negative one embrittles it. This is ideal brittle parting, with no plasticity, and it matters only as far as the guest gathers there. r²SCAN relaxed 2 of the potential's forms on the faces.", "lab_check": "This sort passed its lab check, of the sign of a guest's effect on cohesion in metals. Most of those measurements are loose, and the size of the change is unchecked.", "with_the_guest_in_its_lowest_form_on_or_just_under_either_face": {"form": "in place of Ru, 2.0 Å beneath the outermost plane of a face", "r²SCAN": {"site_without_the_guest": {"neighbours": "12 Ru at a mean 2.66 Å", "Voronoi_volume_A3": 13.2}, "guest_to_neighbours_A": {"Ru": [2.57, 2.57, 2.57, 2.68, 2.68, 2.68, 2.71, 2.71, 2.71, 2.71, 2.71, 2.71]}, "guest_Voronoi_volume_A3": 13.4, "largest_move_of_the_host_A": 0.03, "guest_Bader_charge_e": 1.0, "change_in_work_function_eV": -0.04, "segregation_energy_eV": -0.41}, "change_in_work_of_separation_eV_per_guest": {"r²SCAN": -0.25, "PBEsol": -0.2, "RPBE": -0.22}, "at_this_coverage": {"r²SCAN": {"J_m2": -0.03, "percent_of_the_clean_work": -0.7}}, "agreement": "The methods agree on the sign. In r²SCAN, PBEsol and RPBE it lowers the work of separation of the boundary. They span 0.05 eV, or 20% of the largest."}, "with_the_guest_left_where_that_cut_finds_it": {"form": "in place of Ru, in the outermost plane of a face", "r²SCAN": {"site_without_the_guest": {"neighbours": "9 Ru at a mean 2.66 Å"}, "guest_to_neighbours_A": {"Ru": [2.57, 2.57, 2.57, 2.72, 2.72, 2.72, 2.72, 2.73, 2.73]}, "largest_move_of_the_host_A": 0.03, "guest_Bader_charge_e": 0.74, "change_in_work_function_eV": 0.01, "segregation_energy_eV": 0.05}, "change_in_work_of_separation_eV_per_guest": {"r²SCAN": 0.21, "PBEsol": 0.17, "RPBE": 0.25}, "at_this_coverage": {"r²SCAN": {"J_m2": 0.03, "percent_of_the_clean_work": 0.6}}, "agreement": "The methods agree on the sign. In r²SCAN, PBEsol and RPBE it raises the work of this parting, which isn't the easiest. They span 0.08 eV, or 32% of the largest."}}, "structure": {"about": "The lowest form at the boundary, relaxed in r²SCAN, in Å, from the guest outwards. The boundary is normal to z.", "cell": [[12.392, 0.0, 0.0], [-6.196, 10.732, 0.0], [0.0, 0.0, 25.844]], "atoms": "W 0.00 0.00 0.00; Ru 0.92 -2.49 -0.10; Ru 1.69 2.05 -0.10; Ru -2.62 0.44 -0.10; Ru -1.18 1.03 -2.18; Ru 1.48 0.50 -2.18; Ru -0.30 -1.53 -2.19; Ru 2.68 -0.53 -0.08; Ru -0.88 2.58 -0.08; Ru -1.80 -2.05 -0.08; Ru -0.28 1.54 2.24; Ru -1.19 -1.02 2.24; Ru 1.48 -0.53 2.24; Ru 0.58 3.08 -2.17; Ru 2.38 -2.04 -2.17; Ru -2.96 -1.04 -2.17; Ru -2.97 1.09 2.27; Ru 2.44 2.03 2.27; Ru 0.54 -3.13 2.27; Ru 0.00 0.00 -4.28; Ru 0.00 0.00 4.37; Ru -3.76 -1.55 2.26; Ru 0.54 4.03 2.26; Ru 3.22 -2.49 2.26; Ru -3.82 1.53 -2.18; Ru 3.24 2.54 -2.18; Ru 0.58 -4.07 -2.18; Ru -2.06 3.58 2.17; Ru -2.06 -3.58 2.17; Ru 4.13 0.00 2.17; Ru 4.41 1.53 -0.08; Ru -3.53 3.06 -0.08; Ru -0.88 -4.59 -0.08; Ru -2.06 3.58 -2.23; Ru -2.06 -3.58 -2.23; Ru 4.13 0.00 -2.23; Ru 0.91 4.67 -0.11; Ru 3.59 -3.13 -0.11; Ru -4.50 -1.55 -0.11; Ru 2.66 -0.51 -4.31; Ru -1.77 -2.04 -4.31; Ru -0.88 2.56 -4.31; Ru -2.66 0.50 -4.33; Ru 0.89 -2.55 -4.33; Ru 1.76 2.05 -4.33; Ru -2.65 -0.49 4.34; Ru 0.90 2.54 4.34; Ru 1.75 -2.05 4.34; Ru -1.76 2.05 4.34; Ru -0.89 -2.56 4.34; Ru 2.66 0.50 4.34; Ru 1.70 -5.14 -0.11; Ru 3.60 4.04 -0.12; Ru -5.30 1.09 -0.12; Ru 5.32 -1.01 -0.08; Ru -3.53 -4.11 -0.08; Ru -1.79 5.11 -0.08; Ru 5.03 -2.55 -2.18; Ru 2.38 5.11 -2.18; Ru -5.62 -0.49 -2.18; Ru 3.23 -4.62 -2.18; Ru -4.73 3.05 2.23; Ru -5.64 0.46 2.26; Ru 3.23 4.66 2.26; Ru 2.43 -5.12 2.26; Ru 4.43 1.53 -4.31; Ru -0.89 -4.60 -4.31; Ru -3.54 3.07 -4.31; Ru 3.54 -3.07 -4.32; Ru 0.89 4.60 -4.32; Ru -4.43 -1.53 -4.32; Ru -3.53 -3.08 4.33; Ru -0.89 4.60 4.33; Ru 4.44 -1.53 4.33; Ru -4.44 1.54 4.33; Ru 0.90 -4.62 4.33; Ru 3.56 3.08 4.33; Ru -4.72 4.07 -2.19; Ru -1.17 -1.02 6.46; Ru -0.29 1.53 6.46; Ru 1.48 -0.51 6.46; Ru 5.92 -2.05 2.23; Ru -1.18 1.02 -6.47; Ru -0.29 -1.53 -6.47; Ru 1.48 0.51 -6.47; Ru 5.31 -1.02 -4.31; Ru -1.77 5.11 -4.31; Ru -3.54 -4.09 -4.31; Ru -5.30 -1.04 4.33; Ru 1.76 -5.11 -4.32; Ru 3.54 4.08 -4.32; Ru -5.31 1.03 -4.32; Ru -3.54 4.08 4.33; Ru -1.76 -5.11 4.33; Ru 1.75 5.11 4.33; Ru 3.56 -4.07 4.33; Ru 5.31 1.02 4.33; Ru 5.01 -4.59 2.23; Ru 6.20 -3.58 -0.02; Ru -6.20 3.58 -0.02; Ru -6.50 2.05 -2.19; Ru -2.95 -1.03 -6.46; Ru 0.59 3.07 -6.46; Ru 2.37 -2.04 -6.46; Ru -2.95 1.03 6.47; Ru 2.37 2.04 6.47; Ru 0.59 -3.07 6.47; Ru -2.06 3.58 6.44; Ru -2.06 -3.58 6.44; Ru 4.14 0.00 6.44; Ru -3.83 1.53 -6.46; Ru 0.59 -4.08 -6.46; Ru 3.24 2.55 -6.46; Ru -3.83 -1.54 6.47; Ru 0.59 4.08 6.47; Ru 3.25 -2.55 6.47; Ru -2.06 3.58 -6.49; Ru -2.06 -3.58 -6.49; Ru 4.13 0.00 -6.49; Ru 5.89 -5.10 -2.18; Ru -7.38 2.57 2.23; Ru 6.20 -3.58 -4.29; Ru -6.20 3.58 -4.29; Ru -6.19 3.58 4.37; Ru 6.20 -3.58 4.37; Ru -6.47 5.11 2.23; Ru 0.00 0.00 -8.54; Ru 7.67 -3.08 -2.18; Ru -4.72 3.07 6.46; Ru -5.61 -0.51 -6.46; Ru 2.37 5.11 -6.46; Ru 3.24 -4.61 -6.46; Ru -5.61 0.50 6.47; Ru 3.25 4.60 6.47; Ru 5.02 -2.56 -6.47; Ru 2.37 -5.11 6.47; Ru 0.00 0.00 8.63; Ru -7.36 4.61 -2.19; Ru 7.67 -4.10 2.23; Ru 5.90 -2.05 6.46; Ru -4.72 4.09 -6.47; Ru -2.64 0.49 -8.59; Ru 0.90 -2.54 -8.59; Ru 1.75 2.04 -8.59; Ru -1.76 -2.05 -8.59; Ru -0.89 2.55 -8.59; Ru 2.66 -0.50 -8.59; Ru -2.65 -0.51 8.61; Ru 0.89 2.55 8.61; Ru 1.77 -2.05 8.61; Ru -1.77 2.04 8.62; Ru -0.88 -2.56 8.62; Ru 2.66 0.51 8.62; Ru 5.02 -4.60 6.46; Ru -6.49 2.05 -6.47; Ru -3.54 3.08 -8.59; Ru 4.43 1.53 -8.59; Ru -0.89 -4.60 -8.59; Ru -4.44 -1.53 -8.59; Ru 0.89 4.62 -8.59; Ru 3.55 -3.08 -8.59; Ru -4.43 1.53 8.60; Ru 0.89 -4.61 8.60; Ru 3.55 3.07 8.60; Ru -3.54 -3.07 8.62; Ru -0.88 4.60 8.62; Ru 4.43 -1.53 8.62; Ru -7.37 2.55 6.46; Ru 5.90 -5.11 -6.47; Ru -1.76 5.10 -8.59; Ru -3.54 -4.08 -8.59; Ru 5.30 -1.03 -8.59; Ru -5.30 1.04 -8.59; Ru 1.75 -5.11 -8.59; Ru 3.55 4.07 -8.59; Ru -5.31 -1.03 8.61; Ru 1.77 5.11 8.61; Ru 3.55 -4.08 8.61; Ru -3.54 4.09 8.62; Ru -1.77 -5.11 8.62; Ru 5.31 1.02 8.62; Ru -6.49 5.11 6.46; Ru 7.67 -3.07 -6.47; Ru -1.19 1.01 -10.69; Ru -0.28 -1.53 -10.69; Ru 1.47 0.52 -10.69; Ru 7.67 -4.09 6.46; Ru -7.37 4.60 -6.47; Ru -0.30 1.53 10.74; Ru -1.17 -1.03 10.74; Ru 1.47 -0.50 10.74; Ru -2.97 -1.09 -10.66; Ru 0.54 3.12 -10.66; Ru 2.43 -2.03 -10.66; Ru -6.19 3.58 -8.55; Ru 6.20 -3.58 -8.55; Ru -2.96 1.04 10.74; Ru 2.38 2.04 10.74; Ru 0.58 -3.08 10.74; Ru -6.19 3.58 8.63; Ru 6.20 -3.58 8.63; Ru -3.76 1.55 -10.66; Ru 0.55 -4.04 -10.66; Ru 3.23 2.49 -10.66; Ru -2.06 3.58 10.70; Ru -2.06 -3.58 10.70; Ru 4.13 0.00 10.70; Ru -3.81 -1.54 10.74; Ru 0.58 4.07 10.74; Ru 3.24 -2.54 10.74; Ru -2.06 3.58 -10.75; Ru -2.06 -3.58 -10.75; Ru 4.13 0.00 -10.75; Ru -5.65 -0.46 -10.66; Ru 2.43 5.12 -10.66; Ru 3.22 -4.67 -10.66; Ru 5.01 -2.57 -10.69; Ru -4.72 3.07 10.74; Ru -5.61 0.49 10.74; Ru 3.24 4.62 10.74; Ru 2.38 -5.11 10.74; Ru -4.73 4.10 -10.69; Ru 5.89 -2.05 10.74; Ru -6.47 2.05 -10.69; Ru 5.03 -4.60 10.74; Ru 0.00 0.00 12.90; Ru -2.61 -0.46 12.81; Ru 0.91 2.49 12.81; Ru 1.70 -2.03 12.81; Ru -1.79 2.05 12.84; Ru -0.88 -2.57 12.84; Ru 2.67 0.52 12.84; Ru 5.92 -5.11 -10.69; Ru -7.37 2.55 10.74; Ru 7.66 -3.05 -10.69; Ru -6.50 5.10 10.74; Ru -3.53 -3.05 12.84; Ru -0.88 4.58 12.84; Ru 4.41 -1.53 12.84; Ru -4.49 1.55 12.81; Ru 0.91 -4.67 12.81; Ru 3.59 3.12 12.81; Ru -7.38 4.58 -10.69; Ru 7.67 -4.08 10.74; Ru -5.29 -1.09 12.81; Ru 1.70 5.12 12.81; Ru 3.59 -4.04 12.81; Ru -3.53 4.10 12.84; Ru -1.79 -5.11 12.84; Ru 5.32 1.01 12.84; Ru -6.19 3.58 12.90; Ru 6.20 -3.58 12.90"}, "run_times": ["relaxations with the learned potential PET-MAD, which propose the guest's sites, 3 runs (96 to 252 atoms): 101 to 276 s each on 16 vCPUs (AMD EPYC, Intel Xeon).", "r²SCAN relaxation, 4 runs (96 to 97 atoms): 79 to 957 s each on 8 vCPUs (AMD EPYC).", "r²SCAN single point, with a search for lower electronic states, in the DFT code, 2 runs (96 atoms): 659 to 1,016 s each on 8 vCPUs (AMD EPYC).", "PBEsol stresses of the perfect crystal, for its lattice, in the DFT code (2 atoms): 13 s on 16 vCPUs (AMD EPYC).", "PBEsol single point, with a search for lower electronic states, in the DFT code, 2 runs (96 atoms): 295 to 507 s each on 8 vCPUs (AMD EPYC).", "RPBE stresses of the perfect crystal, for its lattice, in the DFT code (2 atoms): 13 s on 16 vCPUs (AMD EPYC).", "RPBE single point, with a search for lower electronic states, in the DFT code, 2 runs (96 atoms): 255 to 516 s each on 8 vCPUs (AMD EPYC).", "r²SCAN relaxation, 7 runs (252 atoms): 457 to 1,122 s each on 16 vCPUs (AMD EPYC, Intel Xeon).", "r²SCAN relaxation, 5 runs (252 atoms): 15 to 32 s each on one H200.", "r²SCAN single point, with a search for lower electronic states, in the DFT code (252 atoms): 1,792 s on 32 vCPUs (AMD EPYC).", "r²SCAN single point, with a search for lower electronic states, in the DFT code, 9 runs (252 atoms): 79 to 135 s each on one H200.", "PBEsol single point, with a search for lower electronic states, in the DFT code, 5 runs (252 atoms): 40 to 59 s each on one H200.", "RPBE single point, with a search for lower electronic states, in the DFT code, 5 runs (252 atoms): 43 to 62 s each on one H200."]}